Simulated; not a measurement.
{"formula": "Li3Pt2P", "space_group": "I4_1/amd", "property": "Bader charges", "method": {"name": "r²SCAN, with Bader's analysis of the density", "program": "our DFT code", "known_error": "In our tests on over 100 crystals, our DFT code's and VASP's mean charges of an element differed by 0.01 e in the median, and by about 0.3 e at most, in perchlorates, where our DFT code's match a calculation with all the electrons."}, "notes": ["A Bader charge is not an oxidation state: in a salt it's usually smaller, and in an alloy it also counts how the atoms share the space.", "Our own script averages the atoms' charges, and gives any maximum of the density on a bond between two like atoms of a non-metal or metalloid to those atoms.", "Electrons between the atoms, as in an electride, count as an atom's unless the density has a maximum there.", "The values leave out spin–orbit coupling."], "values": {"mean_charges_e": {"Li": 0.85, "Pt": -1.01, "P": -0.54}, "mean_basin_volumes_Å3": {"Li": 3.0, "Pt": 24.4, "P": 18.1}}, "structure": {"origin_choice": 2, "cell": {"a": 3.874, "c": 20.249}, "sites": [["Li", "4a", 0, 0.75, 0.125], ["Li", "8e", 0, 0.25, 0.0424], ["Pt", "8e", 0, 0.25, 0.2017], ["P", "4b", 0, 0.25, 0.375]], "relaxed_in": "r²SCAN", "starting_structure": "a guess, made by putting other elements into another crystal's structure, and relaxing or resizing it with learned potentials"}, "ground_state": {"method": "r²SCAN", "program": "our DFT code", "energy_above_hull_meV_per_atom": 0, "magnetic_order": "none"}, "run_times": {"this_property": ["Our DFT code, r²SCAN single point with Bader charges (12 atoms, 675 k-points): 30 s on 4 vCPUs (Intel Xeon)."]}}